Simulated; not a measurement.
{"material": "R-3m RbYS₂(11-20) on I4/mmm Sr₂ZnN₂(001)", "family": "junctions of semiconductors and insulators", "design": {"substrate": "Sr2ZnN2", "film": "RbYS2", "fit": 1}, "method": "One abrupt interface between two stoichiometric slabs in vacuum, at 0 K, with the film strained to the substrate. Indices are on the axes of each space group's standard setting. Each crystal was relaxed beforehand in r²SCAN+rVV10 in VASP. The learned potential PET-MAD ranked its faces and endings, and with D3 chose the arrangement, and but for magnetic metals and some other magnets set the film's thinning and inner displacements and each slab's far face, which DFT holds as they are. r²SCAN+rVV10 in our DFT code (PAW, 480 eV, dipole correction) relaxed up to 6 Å on each side of the interface, and the same atoms of each slab alone, for up to three pairs of endings. The values are those of the pair with the highest work of separation less the cost of its two cuts, which is the potential's less what the bare slabs gain in DFT. Band edges are those of the unstrained bulk crystals in HSE06, plus any spin–orbit shift from r²SCAN in VASP, lined up by the atoms' potentials in each slab's middle, and followed to the interface along any field there.", "check_against_measurements": {"summary": "The valence offsets were compared with published measurements on 103 pairs, whatever face was measured, and the conduction offsets on 40, many of them derived from measured gaps. They were 0.91 and 0.93 eV off (root mean square). Half of the valence offsets were within 0.38 eV, but 19 missed by over 1 eV, and the worst by 3.9 eV. Sorted afterwards, those with a face that is said to be made neutral by a partly filled plane, or with a warning of a field, did no better than predicting no change, and those with a gap of over 6 eV were about 1.2 eV off. The work and the dipole are unchecked. About a fifth of the library was added after this comparison: most of its magnets, ordered alloys and semimetals, every crystal of over 24 atoms, and those with Pr, Nd or a noble gas.", "properties": {"valence offset": {"bar": "missed, with a mean error in a change of 0.92 eV, against a bar of 0.35 and 1.76 for predicting no change", "least_change_taken_as_resolved": "0.95 eV"}, "conduction offset": {"bar": "missed, with a mean error in a change of 0.70 eV, against a bar of 0.35 and 1.42 for predicting no change", "least_change_taken_as_resolved": "0.95 eV"}}}, "known_limit": "Our DFT code often warns that a k-mesh, which is shifted off Γ, lacks the crystal's symmetry. For 107 bulk crystals with that warning, the HSE06 gaps were within 0.1 eV of VASP's. Its effect on the slabs is untested.", "warnings": ["Nothing tests how far the two crystals would react in time, or whether this interface could be grown. Other faces, endings or oxygen contents can give very different values."], "caution": "Some of these results are doubtful; see the notes after them.", "substrate": {"formula": "Sr2ZnN2", "space_group": "I4/mmm", "lattice_lengths_A": [3.841, 3.841, 12.784], "face": "(001)", "cells_in_the_ending": 1, "outer_planes_before_relaxing": "SrN, Zn at 2.0 Å", "on_the_relaxed_bare_face": "each element's outermost atom lies at a depth of 0.0 Å for Sr, 0.2 Å for N and 2.1 Å for Zn", "hse06_gap_eV": 1.62, "r2scan_rvv10_gap_without_spin_orbit_coupling_eV": 1.08, "spin_orbit_coupling_included": true, "bare_ionisation_energy_eV": 2.22, "bare_electron_affinity_eV": 0.6}, "film": {"formula": "RbYS2", "space_group": "R-3m", "lattice_lengths_A": [4.047, 4.047, 22.85], "face": "(11-20)", "cells_in_the_ending": 1, "outer_planes_before_relaxing": "RbYS₂, RbYS₂ at 2.0 Å", "on_the_relaxed_bare_face": "each element's outermost atom lies at a depth of 0.0 Å for Rb, 0.3 Å for S and 0.7 Å for Y", "note": "The lattice lengths are the unstrained crystal's, and the bare levels the strained film's.", "hse06_gap_eV": 3.22, "r2scan_rvv10_gap_without_spin_orbit_coupling_eV": 2.65, "spin_orbit_coupling_included": true, "bare_ionisation_energy_eV": 5.23, "bare_electron_affinity_eV": 2.01}, "fit": "2 cells of RbYS₂(11-20) on 7 of Sr₂ZnN₂(001), with [2-201] along [2-10], in 103.3 Å² and 212 atoms; the film is strained by +0.7% and −4.0% in the plane and +1.8% along its normal", "values": {"valence_offset_eV": -1.3, "conduction_offset_eV": 0.3, "work_of_separation_J_per_m2": 0.75, "shortest_distance_across_A": 2.34, "interface_dipole_eV": 1.72, "alignment": "straddling (type I), with the lower conduction edge in Sr₂ZnN₂ and the higher valence edge in Sr₂ZnN₂"}, "standard_errors": {}, "definitions": {"valence_offset_eV": "The film's valence edge less the substrate's.", "conduction_offset_eV": "The film's conduction edge less the substrate's.", "work_of_separation_J_per_m2": "The energy to part the interface into two relaxed slabs, with the film still strained.", "shortest_distance_across_A": "The shortest distance between an atom of the substrate and one of the film.", "interface_dipole_eV": "How far joining raises the film's levels against the substrate's, from where a common vacuum level puts them."}, "search": ["the learned potential PET-MAD, with D3's dispersion, relaxed 32 placings, and has a work of separation of 0.72 J/m² for this one", "Sr₂ZnN₂ ends, before relaxing and in one cell of its face, in SrN, Zn at 2.0 Å", "RbYS₂ ends, before relaxing and in one cell of its face, in RbYS₂, RbYS₂ at 2.0 Å"], "other_endings": [], "bonding": "shortest distance across 2.34 Å (Y–N, the film's atom first); contacts within 1.17 times their covalent radii and 0.7 Å of both atoms' shortest: Y–N 1.9 per nm² at 2.34 Å, S–Sr 5.8 per nm² at 2.81–3.30 Å, Rb–Sr 3.9 per nm² at 3.19–3.72 Å", "structure": {"cell_A": [[3.841, 7.682, 0.0], [-11.524, 3.841, 0.0], [0.0, 0.0, 56.0]], "symbols": "Sr N Zn N Sr Sr N Zn N Sr Sr N Zn N Sr Sr N Zn N Sr Sr N Zn N Sr Sr N Zn N Sr Sr N Zn N Sr Sr N Zn N Sr Sr N Zn N Sr Sr N Zn N Sr Sr N Zn N Sr Sr N Zn N Sr Sr N Zn N Sr Sr N Zn N Sr Sr N Zn N Sr Sr N Zn N Sr Sr N Zn N Sr Sr N Zn N Sr Sr N Zn N Sr Sr N Zn N Sr Sr N Zn N Sr Sr N Zn N Sr Sr N Zn N Sr Sr N Zn N Sr Sr N Zn N Sr Sr N Zn N Sr Sr N Zn N Sr Sr N Zn N Sr Rb Y S S Rb Y S S Rb Y S S Rb Y S S Rb Y S S Rb Y S S Rb Y S S Rb Y S S Rb Y S S Rb Y S S Rb Y S S Rb Y S S Rb Y S S Rb Y S S Rb Y S S Rb Y S S Rb Y S S Rb Y S S", "substrate_atoms": 140, "positions_from_the_learned_potential_A": [[-3.84, 7.68, 6.63], [-5.76, 5.76, 6.92], [-5.76, 5.76, 8.74], [-5.76, 5.76, 10.57], [-3.85, 7.68, 10.75], [-5.76, 5.76, 13.09], [-3.84, 7.68, 13.29], [-3.84, 7.68, 15.12], [-3.84, 7.68, 16.94], [-5.76, 5.76, 17.14], [-3.84, 7.68, 19.49], [-5.76, 5.76, 19.68], [-5.76, 5.76, 21.51], [-5.76, 5.76, 23.33], [-3.84, 7.68, 23.53], [-5.76, 5.76, 26.01], [-3.85, 7.68, 25.98], [-7.71, 3.86, 27.8], [-7.73, 3.89, 29.6], [-5.76, 5.75, 30.38], [-7.68, 3.84, 6.63], [-5.76, 9.6, 6.92], [-5.76, 9.6, 8.74], [-5.76, 9.6, 10.57], [-7.69, 3.84, 10.75], [-5.76, 9.6, 13.09], [-7.68, 3.84, 13.29], [-7.68, 3.84, 15.12], [-7.68, 3.84, 16.94], [-5.76, 9.6, 17.14], [-7.68, 3.84, 19.49], [-5.76, 9.6, 19.68], [-5.76, 9.6, 21.51], [-5.76, 9.6, 23.33], [-7.68, 3.84, 23.53], [-5.75, 9.59, 25.9], [-7.68, 3.84, 25.98], [-7.7, 7.75, 28.34], [-7.81, 7.8, 30.26], [-5.6, 9.58, 30.01], [0.01, 7.68, 6.63], [-1.92, 5.76, 6.92], [-1.92, 5.76, 8.74], [-1.92, 5.76, 10.57], [-0.0, 7.68, 10.75], [-1.92, 5.76, 13.09], [-0.0, 7.68, 13.29], [-0.0, 7.68, 15.12], [-0.0, 7.68, 16.94], [-1.92, 5.76, 17.14], [-0.0, 7.68, 19.49], [-1.92, 5.76, 19.68], [-1.92, 5.76, 21.51], [-1.92, 5.76, 23.33], [-0.0, 7.68, 23.53], [-1.92, 5.76, 25.86], [0.0, 7.68, 26.01], [-3.83, 3.76, 28.34], [-3.71, 3.7, 30.26], [-1.83, 5.69, 29.75], [-3.84, 3.84, 6.63], [-5.76, 1.92, 6.92], [-5.76, 1.92, 8.74], [-1.92, 9.6, 10.57], [-3.85, 3.84, 10.75], [-1.92, 9.6, 13.09], [-3.84, 3.84, 13.29], [-3.84, 3.84, 15.12], [-3.84, 3.84, 16.94], [-1.92, 9.6, 17.14], [-3.84, 3.84, 19.49], [-1.92, 9.6, 19.68], [-1.92, 9.6, 21.51], [-1.92, 9.6, 23.33], [-3.84, 3.84, 23.53], [-5.77, 1.93, 25.89], [-3.85, 3.84, 26.51], [-3.81, 7.65, 27.8], [-3.8, 7.61, 29.59], [-2.09, 9.6, 30.02], [-7.68, 7.68, 6.63], [-9.6, 5.76, 6.92], [-9.6, 5.76, 8.74], [-9.6, 5.76, 10.57], [-7.69, 7.68, 10.75], [-9.6, 5.76, 13.09], [-7.68, 7.68, 13.29], [-7.68, 7.68, 15.12], [-7.68, 7.68, 16.94], [-9.6, 5.76, 17.14], [-7.68, 7.68, 19.49], [-9.6, 5.76, 19.68], [-9.6, 5.76, 21.51], [-9.6, 5.76, 23.33], [-7.68, 7.68, 23.53], [-9.6, 5.76, 25.86], [-7.68, 7.68, 26.51], [-7.6, 11.45, 27.83], [-7.54, 11.43, 29.63], [-9.7, 5.81, 29.77], [-11.52, 3.84, 6.63], [1.92, 5.76, 6.92], [1.92, 5.76, 8.74], [1.92, 5.76, 10.57], [3.84, 7.68, 10.75], [1.92, 5.76, 13.09], [3.84, 7.68, 13.29], [3.84, 7.68, 15.12], [3.84, 7.68, 16.94], [1.92, 5.76, 17.14], [3.84, 7.68, 19.49], [1.92, 5.76, 19.68], [1.92, 5.76, 21.51], [1.92, 5.76, 23.33], [3.84, 7.68, 23.53], [1.92, 5.77, 25.89], [-0.0, 0.0, 26.01], [0.0, 3.83, 27.69], [-0.0, 3.83, 29.47], [1.75, 5.89, 29.92], [0.01, 3.84, 6.63], [-1.92, 1.92, 6.92], [-1.92, 1.92, 8.74], [-1.92, 1.92, 10.57], [-0.0, 3.84, 10.75], [-1.92, 1.92, 13.09], [-0.0, 3.84, 13.29], [-0.0, 3.84, 15.12], [-0.0, 3.84, 16.94], [-1.92, 1.92, 17.14], [-0.0, 3.84, 19.49], [-1.92, 1.92, 19.68], [-1.92, 1.92, 21.51], [-1.92, 1.92, 23.33], [-0.0, 3.84, 23.53], [-1.92, 1.91, 25.89], [-0.0, 3.84, 25.9], [-0.08, 7.75, 27.83], [-0.15, 7.74, 29.63], [-1.75, 1.76, 29.92], [-9.6, 4.78, 49.37], [-3.84, 2.86, 48.63], [-6.18, 3.9, 49.06], [-1.49, 1.83, 49.07], [0.0, 3.82, 47.04], [1.92, 7.67, 47.1], [-0.63, 8.71, 46.92], [-3.21, 4.7, 46.91], [-9.6, 4.78, 44.85], [-3.84, 2.86, 44.84], [-6.32, 4.01, 44.91], [-1.36, 1.72, 44.91], [-0.0, 3.83, 42.84], [1.92, 7.66, 42.84], [-0.59, 8.81, 42.84], [-3.25, 4.61, 42.84], [-9.6, 4.79, 40.78], [-3.84, 2.86, 40.78], [-6.35, 4.0, 40.78], [-1.33, 1.72, 40.78], [-0.0, 3.83, 38.72], [1.92, 7.66, 38.72], [-0.59, 8.81, 38.72], [-3.25, 4.61, 38.72], [-9.63, 4.72, 36.68], [-3.81, 2.88, 36.66], [-6.32, 4.01, 36.68], [-1.34, 1.71, 36.68], [0.0, 3.82, 34.71], [1.92, 7.67, 34.53], [-0.53, 8.93, 34.54], [-3.18, 4.77, 34.6], [-9.56, 4.48, 32.67], [-3.68, 3.16, 32.53], [-6.27, 3.86, 32.66], [-1.28, 1.86, 32.68], [-1.92, 6.7, 49.37], [-7.68, 8.62, 48.63], [1.5, 5.82, 49.06], [-5.34, 7.59, 49.07], [-3.84, 9.59, 47.04], [-5.76, 5.75, 47.1], [-8.32, 6.79, 46.92], [-7.05, 10.47, 46.91], [-1.92, 6.7, 44.85], [-7.68, 8.63, 44.84], [1.36, 5.93, 44.91], [-5.2, 7.48, 44.91], [-3.84, 9.59, 42.84], [-5.76, 5.74, 42.84], [-8.27, 6.89, 42.84], [-7.1, 10.37, 42.84], [-1.92, 6.71, 40.78], [-7.68, 8.62, 40.78], [1.33, 5.92, 40.78], [-5.18, 7.49, 40.78], [-3.84, 9.59, 38.72], [-5.76, 5.74, 38.72], [-8.27, 6.89, 38.72], [-7.1, 10.37, 38.72], [-1.89, 6.77, 36.68], [-7.71, 8.61, 36.66], [1.34, 5.94, 36.68], [-5.21, 7.49, 36.68], [-3.83, 9.58, 34.7], [-5.76, 5.75, 34.59], [-8.34, 6.72, 34.59], [-7.15, 10.25, 34.55], [-1.94, 6.99, 32.67], [-7.84, 8.33, 32.53], [1.29, 5.79, 32.69], [-5.25, 7.64, 32.66]], "relaxed_positions_A": [[-3.84, 7.68, 6.63], [-5.76, 5.76, 6.92], [-5.76, 5.76, 8.74], [-5.76, 5.76, 10.57], [-3.85, 7.68, 10.75], [-5.76, 5.76, 13.09], [-3.84, 7.68, 13.29], [-3.84, 7.68, 15.12], [-3.84, 7.68, 16.94], [-5.76, 5.76, 17.14], [-3.84, 7.68, 19.49], [-5.76, 5.76, 19.68], [-5.76, 5.76, 21.51], [-5.76, 5.76, 23.33], [-3.84, 7.68, 23.53], [-5.76, 5.76, 26.01], [-3.85, 7.68, 25.98], [-7.71, 3.87, 27.8], [-7.73, 3.89, 29.6], [-5.76, 5.75, 30.39], [-7.68, 3.84, 6.63], [-5.76, 9.6, 6.92], [-5.76, 9.6, 8.74], [-5.76, 9.6, 10.57], [-7.69, 3.84, 10.75], [-5.76, 9.6, 13.09], [-7.68, 3.84, 13.29], [-7.68, 3.84, 15.12], [-7.68, 3.84, 16.94], [-5.76, 9.6, 17.14], [-7.68, 3.84, 19.49], [-5.76, 9.6, 19.68], [-5.76, 9.6, 21.51], [-5.76, 9.6, 23.33], [-7.68, 3.84, 23.53], [-5.74, 9.6, 25.89], [-7.67, 3.84, 25.98], [-7.7, 7.75, 28.34], [-7.82, 7.8, 30.27], [-5.61, 9.56, 30.01], [0.01, 7.68, 6.63], [-1.92, 5.76, 6.92], [-1.92, 5.76, 8.74], [-1.92, 5.76, 10.57], [-0.0, 7.68, 10.75], [-1.92, 5.76, 13.09], [0.0, 7.68, 13.29], [0.0, 7.68, 15.12], [0.0, 7.68, 16.94], [-1.92, 5.76, 17.14], [0.0, 7.68, 19.49], [-1.92, 5.76, 19.68], [-1.92, 5.76, 21.51], [-1.92, 5.76, 23.33], [0.0, 7.68, 23.53], [-1.92, 5.77, 25.86], [-0.0, 7.68, 26.01], [-3.83, 3.76, 28.34], [-3.71, 3.7, 30.27], [-1.83, 5.69, 29.76], [-3.84, 3.84, 6.63], [-5.76, 1.92, 6.92], [-5.76, 1.92, 8.74], [-1.92, 9.6, 10.57], [-3.85, 3.84, 10.75], [-1.92, 9.6, 13.09], [-3.84, 3.84, 13.29], [-3.84, 3.84, 15.12], [-3.84, 3.84, 16.94], [-1.92, 9.6, 17.14], [-3.84, 3.84, 19.49], [-1.92, 9.6, 19.68], [-1.92, 9.6, 21.51], [-1.92, 9.6, 23.33], [-3.84, 3.84, 23.53], [-5.78, 1.92, 25.89], [-3.84, 3.84, 26.52], [-3.81, 7.64, 27.8], [-3.8, 7.61, 29.59], [-2.08, 9.62, 30.02], [-7.68, 7.68, 6.63], [-9.6, 5.76, 6.92], [-9.6, 5.76, 8.74], [-9.6, 5.76, 10.57], [-7.69, 7.68, 10.75], [-9.6, 5.76, 13.09], [-7.68, 7.68, 13.29], [-7.68, 7.68, 15.12], [-7.68, 7.68, 16.94], [-9.6, 5.76, 17.14], [-7.68, 7.68, 19.49], [-9.6, 5.76, 19.68], [-9.6, 5.76, 21.51], [-9.6, 5.76, 23.33], [-7.68, 7.68, 23.53], [-9.6, 5.75, 25.86], [-7.68, 7.68, 26.52], [-7.6, 11.44, 27.83], [-7.55, 11.43, 29.63], [-9.7, 5.82, 29.77], [-11.52, 3.84, 6.63], [1.92, 5.76, 6.92], [1.92, 5.76, 8.74], [1.92, 5.76, 10.57], [3.84, 7.68, 10.75], [1.92, 5.76, 13.09], [3.84, 7.68, 13.29], [3.84, 7.68, 15.12], [3.84, 7.68, 16.94], [1.92, 5.76, 17.14], [3.84, 7.68, 19.49], [1.92, 5.76, 19.68], [1.92, 5.76, 21.51], [1.92, 5.76, 23.33], [3.84, 7.68, 23.53], [1.91, 5.77, 25.9], [0.0, 0.0, 26.01], [0.0, 3.84, 27.69], [-0.0, 3.83, 29.47], [1.76, 5.89, 29.92], [0.01, 3.84, 6.63], [-1.92, 1.92, 6.92], [-1.92, 1.92, 8.74], [-1.92, 1.92, 10.57], [-0.0, 3.84, 10.75], [-1.92, 1.92, 13.09], [0.0, 3.84, 13.29], [0.0, 3.84, 15.12], [0.0, 3.84, 16.94], [-1.92, 1.92, 17.14], [0.0, 3.84, 19.49], [-1.92, 1.92, 19.68], [-1.92, 1.92, 21.51], [-1.92, 1.92, 23.33], [0.0, 3.84, 23.53], [-1.91, 1.91, 25.9], [0.0, 3.84, 25.9], [-0.08, 7.75, 27.83], [-0.14, 7.75, 29.63], [-1.76, 1.77, 29.92], [-9.6, 4.78, 49.37], [-3.83, 2.87, 48.63], [-6.18, 3.9, 49.06], [-1.49, 1.83, 49.07], [0.0, 3.83, 47.05], [1.92, 7.67, 47.1], [-0.63, 8.71, 46.92], [-3.2, 4.71, 46.91], [-9.6, 4.78, 44.85], [-3.84, 2.87, 44.84], [-6.32, 4.01, 44.92], [-1.36, 1.72, 44.91], [0.0, 3.83, 42.84], [1.92, 7.67, 42.84], [-0.59, 8.81, 42.84], [-3.25, 4.61, 42.84], [-9.6, 4.79, 40.78], [-3.84, 2.86, 40.78], [-6.35, 4.01, 40.78], [-1.33, 1.73, 40.78], [0.0, 3.83, 38.72], [1.92, 7.67, 38.72], [-0.59, 8.81, 38.72], [-3.25, 4.61, 38.72], [-9.63, 4.72, 36.68], [-3.81, 2.88, 36.67], [-6.31, 4.01, 36.68], [-1.33, 1.71, 36.69], [0.0, 3.82, 34.71], [1.92, 7.67, 34.53], [-0.53, 8.93, 34.55], [-3.18, 4.78, 34.59], [-9.56, 4.48, 32.67], [-3.68, 3.15, 32.54], [-6.27, 3.85, 32.67], [-1.28, 1.86, 32.69], [-1.92, 6.7, 49.37], [-7.68, 8.63, 48.63], [1.51, 5.82, 49.06], [-5.33, 7.59, 49.07], [-3.84, 9.59, 47.05], [-5.76, 5.75, 47.1], [-8.31, 6.79, 46.92], [-7.05, 10.47, 46.91], [-1.92, 6.7, 44.85], [-7.68, 8.63, 44.84], [1.36, 5.93, 44.92], [-5.2, 7.48, 44.91], [-3.84, 9.59, 42.84], [-5.76, 5.74, 42.84], [-8.27, 6.89, 42.84], [-7.09, 10.37, 42.84], [-1.92, 6.71, 40.78], [-7.68, 8.63, 40.78], [1.33, 5.93, 40.78], [-5.17, 7.49, 40.78], [-3.84, 9.59, 38.72], [-5.76, 5.74, 38.72], [-8.27, 6.89, 38.72], [-7.09, 10.37, 38.72], [-1.89, 6.77, 36.68], [-7.71, 8.61, 36.67], [1.34, 5.94, 36.68], [-5.2, 7.48, 36.68], [-3.84, 9.59, 34.72], [-5.76, 5.75, 34.6], [-8.33, 6.71, 34.59], [-7.15, 10.24, 34.55], [-1.94, 7.0, 32.66], [-7.84, 8.34, 32.54], [1.29, 5.79, 32.69], [-5.24, 7.64, 32.66]], "largest_force_eV_per_A": 0.018}, "notes_on_the_results": {"warnings": ["Alone, the slab of Sr₂ZnN₂ has states deep in its gap, as a face that isn't fully reconstructed does. Its bare levels, the dipole and the work may therefore be far from a real surface's, and so may the line-up where the crystals hardly bond."]}, "run_times": ["structure search with the learned potential PET-MAD and D3 (212 atoms): 201 s on 16 vCPUs (Intel Xeon).", "r²SCAN+rVV10 potentials and edges of a bulk crystal in our DFT code, 2 runs (4 to 5 atoms): 4 to 6 s each on 16 vCPUs (AMD EPYC, Intel Xeon).", "HSE06 band edges of a bulk crystal in our DFT code, 2 runs (4 to 5 atoms): 6 to 7 s each on 16 vCPUs (AMD EPYC).", "r²SCAN+rVV10 relaxation of a slab in our DFT code, 3 runs (72 to 212 atoms): 78 to 475 s each on 16 vCPUs (AMD EPYC).", "r²SCAN+rVV10 single point of a slab in our DFT code, 3 runs (72 to 212 atoms): 35 to 383 s each on 16 vCPUs (AMD EPYC)."]}